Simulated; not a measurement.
{"series": "Reactions of RhF6 in the gas: exchange at Rh–F", "what_changes": "the other molecule", "about": "These values are gathered from the members' own records, and the series may have further members that aren't given here. A pair of members is compared in the methods that have both. The methods disagree on it if two put it in opposite orders, each by more than any stated margin, and it's otherwise too close to tell if one is within that margin. Signs are counted likewise. A percentage is null where the mean size is within the margin. Agreement between methods doesn't show that they're right.", "quantities": [{"quantity": "the reaction's enthalpy at 298 K, in kJ/mol", "methods_and_checks": ["Single points in def2-TZVPD in PySCF, on ωB97X-D3(BJ) structures (or in a few cases ωB97X-V's) that the learned potential OrbMol-v2 proposed, with harmonic thermal terms. Each is one reaction of free molecules in the gas, which was listed by rule, and the pair may react faster in another way. Against measurements on small molecules, ωB97M-V missed three of our five marks. Its reaction enthalpies are off by 7 kJ/mol on average (8%) in 27 cases with no transition metal, which passed, and by 20 (24%) in 14 with one, which missed. Its 16 rates of abstraction are off threefold on average, which passed. Its 12 other rates are off twentyfold, and their changes between like cases by 106%, which missed. The worst are its only two of transition metals: Ti(NMe2)4 with NH3 is ten million times too slow, for no known reason, and Fe(CO)4 with H2, which changes spin, 20,000 times too fast. Its 20 activation energies are off by 7 kJ/mol (42%), which missed. In that order CCSD(T), which lacks that Ti case, is off by 6%, 16%, elevenfold, eightfold and 21%. Four more cases have no calculated rate. Nearly all the rates are of silanes and germanes, and none is of Mo, W, Ru, Rh or Ir, nor of an exchange between centres, a silylation, an addition to an oxo or a transfer of O."], "members": [{"member": "RhF6 + (CH3)2NNH2 → Rh(CH3N(CH3)NH)F5 + HF (RhF6 as a quartet)", "note": "Its own record has doubts.", "ωB97M-V": -424.6, "PW6B95-D3(BJ)": -401.1, "PBE0-D3(BJ)": -370.7, "r²SCAN-D4": -296.7}, {"member": "RhF6 + (CH3)3CNH2 → Rh((CH3)3CNH)F5 + HF (RhF6 as a quartet)", "note": "Its own record has doubts.", "ωB97M-V": -243.3, "PW6B95-D3(BJ)": -226.9, "PBE0-D3(BJ)": -214.1, "r²SCAN-D4": -152.5}, {"member": "RhF6 + Al(CH3)2Cl → RhClF5 + Al(CH3)2F (RhF6 as a quartet) (RhClF5 as a quartet)", "note": "Its own record has doubts.", "ωB97M-V": -75.9, "PW6B95-D3(BJ)": -70.7, "PBE0-D3(BJ)": -57.2, "r²SCAN-D4": -52.0}, {"member": "RhF6 + Al(N(CH3)2)3 → Rh(N(CH3)2)F5 + Al(N(CH3)2)2F (RhF6 as a quartet)", "note": "Its own record has doubts.", "ωB97M-V": -401.6, "PW6B95-D3(BJ)": -387.4, "PBE0-D3(BJ)": -370.0, "r²SCAN-D4": -322.2}, {"member": "RhF6 + AlCl3 → RhClF5 + AlCl2F (RhF6 as a quartet) (RhClF5 as a quartet)", "note": "Its own record has doubts.", "ωB97M-V": -76.7, "PW6B95-D3(BJ)": -70.8, "PBE0-D3(BJ)": -57.8, "r²SCAN-D4": -53.3}, {"member": "RhF6 + AlH(CH3)2 → RhHF5 + Al(CH3)2F (RhF6 as a quartet) (RhHF5 as a quartet)", "note": "Its own record has doubts.", "ωB97M-V": -269.1, "PW6B95-D3(BJ)": -256.3, "PBE0-D3(BJ)": -247.5, "r²SCAN-D4": -216.7}, {"member": "RhF6 + AlH3 → RhHF5 + AlH2F (RhF6 as a quartet) (RhHF5 as a quartet)", "note": "Its own record has doubts.", "ωB97M-V": -261.0, "PW6B95-D3(BJ)": -248.0, "PBE0-D3(BJ)": -239.1, "r²SCAN-D4": -208.2}, {"member": "RhF6 + AlI3 → RhF5I + AlFI2 (RhF6 as a quartet)", "note": "Its own record has doubts.", "ωB97M-V": -229.1, "PW6B95-D3(BJ)": -198.7, "PBE0-D3(BJ)": -175.8, "r²SCAN-D4": -119.9}, {"member": "RhF6 + BCl3 → RhClF5 + BCl2F (RhF6 as a quartet) (RhClF5 as a quartet)", "note": "Its own record has doubts.", "ωB97M-V": -114.3, "PW6B95-D3(BJ)": -108.4, "PBE0-D3(BJ)": -94.9, "r²SCAN-D4": -90.0}, {"member": "RhF6 + BH3 → RhHF5 + BH2F (RhF6 as a quartet) (RhHF5 as a quartet)", "note": "Its own record has doubts.", "ωB97M-V": -222.8, "PW6B95-D3(BJ)": -213.4, "PBE0-D3(BJ)": -205.4, "r²SCAN-D4": -169.3}, {"member": "RhF6 + CH3C(O)OH → Rh(CH3C(O)O)F5 + HF (RhF6 as a quartet) (Rh(CH3C(O)O)F5 as a quartet)", "note": "Its own record has doubts.", "ωB97M-V": -106.9, "PW6B95-D3(BJ)": -91.8, "PBE0-D3(BJ)": -80.0, "r²SCAN-D4": -39.8}, {"member": "RhF6 + CH3CH(CH3)OH → Rh(CH3CH(CH3)O)F5 + HF (RhF6 as a quartet)", "note": "Its own record has doubts.", "ωB97M-V": -150.1, "PW6B95-D3(BJ)": -136.0, "PBE0-D3(BJ)": -118.5, "r²SCAN-D4": -67.1}, {"member": "RhF6 + CH3CH2OH → Rh(CH3CH2O)F5 + HF (RhF6 as a quartet)", "note": "Its own record has doubts.", "ωB97M-V": -151.7, "PW6B95-D3(BJ)": -136.3, "PBE0-D3(BJ)": -122.4, "r²SCAN-D4": -74.0}, {"member": "RhF6 + CH3OH → Rh(CH3O)F5 + HF (RhF6 as a quartet)", "note": "Its own record has doubts.", "ωB97M-V": -141.9, "PW6B95-D3(BJ)": -125.0, "PBE0-D3(BJ)": -111.3, "r²SCAN-D4": -63.8}, {"member": "RhF6 + CH3SH → Rh(CH3S)F5 + HF (RhF6 as a quartet)", "note": "Its own record has doubts.", "ωB97M-V": -242.1, "PW6B95-D3(BJ)": -226.8, "PBE0-D3(BJ)": -215.6, "r²SCAN-D4": -149.9}, {"member": "RhF6 + GeH4 → RhHF5 + GeH3F (RhF6 as a quartet) (RhHF5 as a quartet)", "note": "Its own record has doubts.", "ωB97M-V": -127.3, "PW6B95-D3(BJ)": -114.8, "PBE0-D3(BJ)": -106.0, "r²SCAN-D4": -71.5}, {"member": "RhF6 + H2O2 → Rh(OOH)F5 + HF (RhF6 as a quartet)", "note": "Its own record has doubts.", "ωB97M-V": -178.2, "PW6B95-D3(BJ)": -158.8, "PBE0-D3(BJ)": -147.5, "r²SCAN-D4": -89.0}, {"member": "RhF6 + HBr → RhBrF5 + HF (RhF6 as a quartet) (RhBrF5 as a quartet)", "note": "Its own record has doubts.", "ωB97M-V": -120.7, "PW6B95-D3(BJ)": -99.1, "PBE0-D3(BJ)": -85.5, "r²SCAN-D4": -52.6}, {"member": "RhF6 + HCOOH → Rh(HCOO)F5 + HF (RhF6 as a quartet) (Rh(HCOO)F5 as a quartet)", "note": "Its own record has doubts.", "ωB97M-V": -89.4, "PW6B95-D3(BJ)": -73.9, "PBE0-D3(BJ)": -62.5, "r²SCAN-D4": -23.4}, {"member": "RhF6 + HCl → RhClF5 + HF (RhF6 as a quartet) (RhClF5 as a quartet)", "ωB97M-V": -51.3, "PW6B95-D3(BJ)": -46.8, "PBE0-D3(BJ)": -38.7, "r²SCAN-D4": -26.7}, {"member": "RhF6 + HI → RhF5I + HF (RhF6 as a quartet)", "note": "Its own record has doubts.", "ωB97M-V": -192.3, "PW6B95-D3(BJ)": -168.3, "PBE0-D3(BJ)": -152.7, "r²SCAN-D4": -81.8}, {"member": "RhF6 + HN(CH3)2 → Rh(N(CH3)2)F5 + HF (RhF6 as a quartet)", "note": "Its own record has doubts.", "ωB97M-V": -298.9, "PW6B95-D3(BJ)": -284.0, "PBE0-D3(BJ)": -270.1, "r²SCAN-D4": -216.0}, {"member": "RhF6 + Si2H6 → RhHF5 + SiH3SiH2F (RhF6 as a quartet) (RhHF5 as a quartet)", "note": "Its own record has doubts.", "ωB97M-V": -190.3, "PW6B95-D3(BJ)": -176.3, "PBE0-D3(BJ)": -166.8, "r²SCAN-D4": -134.3}, {"member": "RhF6 + SiCl4 → RhClF5 + SiCl3F (RhF6 as a quartet) (RhClF5 as a quartet)", "note": "Its own record has doubts.", "ωB97M-V": -104.7, "PW6B95-D3(BJ)": -98.1, "PBE0-D3(BJ)": -83.9, "r²SCAN-D4": -82.8}, {"member": "RhF6 + SiH(CH3)3 → RhHF5 + SiF(CH3)3 (RhF6 as a quartet) (RhHF5 as a quartet)", "note": "Its own record has doubts.", "ωB97M-V": -229.0, "PW6B95-D3(BJ)": -213.9, "PBE0-D3(BJ)": -205.0, "r²SCAN-D4": -174.5}, {"member": "RhF6 + SiH2Cl2 → RhClF5 + SiH2ClF (RhF6 as a quartet) (RhClF5 as a quartet)", "ωB97M-V": -97.3, "PW6B95-D3(BJ)": -91.1, "PBE0-D3(BJ)": -76.8, "r²SCAN-D4": -73.9}, {"member": "RhF6 + SiH2Cl2 → RhHF5 + SiHCl2F (RhF6 as a quartet) (RhHF5 as a quartet)", "note": "Its own record has doubts.", "ωB97M-V": -218.3, "PW6B95-D3(BJ)": -203.0, "PBE0-D3(BJ)": -194.2, "r²SCAN-D4": -164.9}, {"member": "RhF6 + SiH2I2 → RhF5I + SiH2FI (RhF6 as a quartet)", "note": "Its own record has doubts.", "ωB97M-V": -250.2, "PW6B95-D3(BJ)": -220.5, "PBE0-D3(BJ)": -195.9, "r²SCAN-D4": -139.6}, {"member": "RhF6 + SiH3N(CH3)2 → Rh(N(CH3)2)F5 + SiH3F (RhF6 as a quartet)", "note": "Its own record has doubts.", "ωB97M-V": -376.7, "PW6B95-D3(BJ)": -363.1, "PBE0-D3(BJ)": -342.7, "r²SCAN-D4": -297.1}, {"member": "RhF6 + TiCl4 → RhClF5 + TiCl3F (RhF6 as a quartet) (RhClF5 as a quartet)", "note": "Its own record has doubts.", "ωB97M-V": -80.3, "PW6B95-D3(BJ)": -68.2, "PBE0-D3(BJ)": -59.2, "r²SCAN-D4": -54.4}], "agreement": {"margin": 4.0, "all methods": {"on_each_member's_sign": {"agree": 30, "disagree": 0}, "on_each_pair's_order": {"agree": 375, "disagree": 39, "too_close_to_tell": 21}}, "PW6B95-D3(BJ) against ωB97M-V": {"on_each_member's_sign": {"agree": 30, "disagree": 0}, "on_each_pair's_order": {"agree": 417, "disagree": 5, "too_close_to_tell": 13}, "mean_difference": 14.6, "mean_absolute_difference_as_percent_of_the_mean_size": 7.7, "mean_absolute_difference_in_changes_between_members_as_percent_of_their_mean_size": 6.5}, "PBE0-D3(BJ) against ωB97M-V": {"on_each_member's_sign": {"agree": 30, "disagree": 0}, "on_each_pair's_order": {"agree": 414, "disagree": 7, "too_close_to_tell": 14}, "mean_difference": 28.3, "mean_absolute_difference_as_percent_of_the_mean_size": 14.8, "mean_absolute_difference_in_changes_between_members_as_percent_of_their_mean_size": 10.0}, "r²SCAN-D4 against ωB97M-V": {"on_each_member's_sign": {"agree": 30, "disagree": 0}, "on_each_pair's_order": {"agree": 376, "disagree": 39, "too_close_to_tell": 20}, "mean_difference": 65.3, "mean_absolute_difference_as_percent_of_the_mean_size": 34.3, "mean_absolute_difference_in_changes_between_members_as_percent_of_their_mean_size": 31.0}}}, {"quantity": "the enthalpy of the fastest path's highest saddle over the free reactants at 298 K, in kJ/mol", "methods_and_checks": ["Single points in def2-TZVPD in PySCF, on ωB97X-D3(BJ) structures (or in a few cases ωB97X-V's) that the learned potential OrbMol-v2 proposed, with harmonic thermal terms. Each is one reaction of free molecules in the gas, which was listed by rule, and the pair may react faster in another way. Against measurements on small molecules, ωB97M-V missed three of our five marks. Its reaction enthalpies are off by 7 kJ/mol on average (8%) in 27 cases with no transition metal, which passed, and by 20 (24%) in 14 with one, which missed. Its 16 rates of abstraction are off threefold on average, which passed. Its 12 other rates are off twentyfold, and their changes between like cases by 106%, which missed. The worst are its only two of transition metals: Ti(NMe2)4 with NH3 is ten million times too slow, for no known reason, and Fe(CO)4 with H2, which changes spin, 20,000 times too fast. Its 20 activation energies are off by 7 kJ/mol (42%), which missed. In that order CCSD(T), which lacks that Ti case, is off by 6%, 16%, elevenfold, eightfold and 21%. Four more cases have no calculated rate. Nearly all the rates are of silanes and germanes, and none is of Mo, W, Ru, Rh or Ir, nor of an exchange between centres, a silylation, an addition to an oxo or a transfer of O."], "members": [{"member": "RhF6 + (CH3)3CNH2 → Rh((CH3)3CNH)F5 + HF (RhF6 as a quartet)", "note": "Its own record has doubts.", "ωB97M-V": -104.9, "PW6B95-D3(BJ)": -87.0, "PBE0-D3(BJ)": -72.4, "r²SCAN-D4": -18.8}, {"member": "RhF6 + AlCl3 → RhClF5 + AlCl2F (RhF6 as a quartet) (RhClF5 as a quartet)", "note": "Its own record has doubts.", "ωB97M-V": -166.6, "PW6B95-D3(BJ)": -164.1, "PBE0-D3(BJ)": -128.9, "r²SCAN-D4": -75.4}, {"member": "RhF6 + BCl3 → RhClF5 + BCl2F (RhF6 as a quartet) (RhClF5 as a quartet)", "note": "Its own record has doubts.", "ωB97M-V": -78.6, "PW6B95-D3(BJ)": -69.0, "PBE0-D3(BJ)": -47.9, "r²SCAN-D4": 13.6}, {"member": "RhF6 + CH3C(O)OH → Rh(CH3C(O)O)F5 + HF (RhF6 as a quartet) (Rh(CH3C(O)O)F5 as a quartet)", "note": "Its own record has doubts.", "ωB97M-V": -32.1, "PW6B95-D3(BJ)": -12.7, "PBE0-D3(BJ)": 3.9, "r²SCAN-D4": 58.9}, {"member": "RhF6 + CH3CH(CH3)OH → Rh(CH3CH(CH3)O)F5 + HF (RhF6 as a quartet)", "note": "Its own record has doubts.", "ωB97M-V": -64.7, "PW6B95-D3(BJ)": -49.5, "PBE0-D3(BJ)": -29.1, "r²SCAN-D4": 15.7}, {"member": "RhF6 + CH3CH2OH → Rh(CH3CH2O)F5 + HF (RhF6 as a quartet)", "note": "Its own record has doubts.", "ωB97M-V": -66.1, "PW6B95-D3(BJ)": -47.5, "PBE0-D3(BJ)": -29.1, "r²SCAN-D4": 26.8}, {"member": "RhF6 + CH3OH → Rh(CH3O)F5 + HF (RhF6 as a quartet)", "note": "Its own record has doubts.", "ωB97M-V": -67.5, "PW6B95-D3(BJ)": -48.7, "PBE0-D3(BJ)": -30.0, "r²SCAN-D4": 16.7}, {"member": "RhF6 + H2O2 → Rh(OOH)F5 + HF (RhF6 as a quartet)", "note": "Its own record has doubts.", "ωB97M-V": -126.9, "PW6B95-D3(BJ)": -107.0, "PBE0-D3(BJ)": -92.1, "r²SCAN-D4": -29.4}, {"member": "RhF6 + HBr → RhBrF5 + HF (RhF6 as a quartet) (RhBrF5 as a quartet)", "note": "Its own record has doubts.", "ωB97M-V": -105.9, "PW6B95-D3(BJ)": -78.2, "PBE0-D3(BJ)": -58.2, "r²SCAN-D4": 5.1}, {"member": "RhF6 + HCOOH → Rh(HCOO)F5 + HF (RhF6 as a quartet) (Rh(HCOO)F5 as a quartet)", "note": "Its own record has doubts.", "ωB97M-V": -18.2, "PW6B95-D3(BJ)": 2.1, "PBE0-D3(BJ)": 19.6, "r²SCAN-D4": 67.4}, {"member": "RhF6 + HN(CH3)2 → Rh(N(CH3)2)F5 + HF (RhF6 as a quartet)", "note": "Its own record has doubts.", "ωB97M-V": -139.5, "PW6B95-D3(BJ)": -120.8, "PBE0-D3(BJ)": -106.9, "r²SCAN-D4": -56.0}, {"member": "RhF6 + TiCl4 → RhClF5 + TiCl3F (RhF6 as a quartet) (RhClF5 as a quartet)", "note": "Its own record has doubts.", "ωB97M-V": -81.3, "PW6B95-D3(BJ)": -69.1, "PBE0-D3(BJ)": -42.6, "r²SCAN-D4": 11.1}], "agreement": {"margin": 4.0, "all methods": {"on_each_member's_sign": {"agree": 4, "disagree": 8}, "on_each_pair's_order": {"agree": 59, "disagree": 0, "too_close_to_tell": 7}}, "PW6B95-D3(BJ) against ωB97M-V": {"on_each_member's_sign": {"agree": 11, "disagree": 0, "too_close_to_tell": 1}, "on_each_pair's_order": {"agree": 61, "disagree": 0, "too_close_to_tell": 5}, "mean_difference": 16.7, "mean_absolute_difference_as_percent_of_the_mean_size": 19.1, "mean_absolute_difference_in_changes_between_members_as_percent_of_their_mean_size": 13.5}, "PBE0-D3(BJ) against ωB97M-V": {"on_each_member's_sign": {"agree": 10, "disagree": 1, "too_close_to_tell": 1}, "on_each_pair's_order": {"agree": 61, "disagree": 0, "too_close_to_tell": 5}, "mean_difference": 36.5, "mean_absolute_difference_as_percent_of_the_mean_size": 41.7, "mean_absolute_difference_in_changes_between_members_as_percent_of_their_mean_size": 9.0}, "r²SCAN-D4 against ωB97M-V": {"on_each_member's_sign": {"agree": 4, "disagree": 8}, "on_each_pair's_order": {"agree": 59, "disagree": 0, "too_close_to_tell": 7}, "mean_difference": 90.7, "mean_absolute_difference_as_percent_of_the_mean_size": 103.4, "mean_absolute_difference_in_changes_between_members_as_percent_of_their_mean_size": 17.2}}}]}